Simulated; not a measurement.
{"formula": "CmZnSbO", "space_group": "P4/nmm", "property": "effective masses", "method": {"name": "r²SCAN without spin–orbit coupling or phonons, as the bare bands' conductivity masses, averaged over each edge's carriers at 300 K", "program": "The DFT code and BoltzTraP2 26.3.1", "known_error": "We have no test on magnets or on f bands, whose masses depend strongly on the functional."}, "notes": ["A carrier's mass is the harmonic mean over directions.", "The distance to the next band is the least at one k-point, among the states within 0.1 eV of the edge.", "The moments are held in their order, which a real crystal may have lost at 300 K. Another order, even of nearly the same energy, can halve or double a heavy mass.", "In reality an actinide's 5f bands are much changed by spin–orbit coupling and by correlation, which are left out, so the figures for any edge that is made of them are only a rough guide.", "Coordinates of k are in the reciprocal axes of the conventional cell.", "The remaining notes are on the crystal's structure and ground state.", "Nearly all the compounds of Cm from which the hull is built are copies of like elements' compounds, so a missing competing phase is likelier than usual.", "The ground state's two gaps alone don't show whether spin–orbit coupling has inverted the bands.", "With spin–orbit coupling a gap in r²SCAN is usually too narrow, unless the bands are inverted, so it needn't be nearer the real one than the gap without.", "r²SCAN can choose the wrong magnetic order, or give one to a crystal that really has none."], "caution": "Some of these results are doubtful; see the notes after them.", "structure": {"origin_choice": 2, "cell": {"a": 4.129, "c": 9.503}, "sites": [["Cm", "2c", 0.25, 0.25, 0.3824], ["Zn", "2a", 0.75, 0.25, 0], ["Sb", "2c", 0.25, 0.25, 0.8161], ["O", "2b", 0.75, 0.25, 0.5]], "relaxed_in": "r²SCAN", "starting_structure": "a guess, made by putting other elements into another crystal's structure, with its cell estimated from like compounds, by learned potentials and a fit to DFT's volumes"}, "values": {"electron_mass_mₑ": 0.21, "electron_masses_by_direction_mₑ": {"in the ab plane": 0.14, "along c": 2.5}, "electron_density_of_states_mass_mₑ": 0.34, "effective_density_of_conduction_states_at_300_K_per_cm3": 5.1e+18, "conduction_bottom_at": "Γ", "distance_to_the_next_conduction_band_of_its_spin_eV": 0.81, "hole_mass_mₑ": 0.31, "hole_masses_by_direction_mₑ": {"in the ab plane": 0.22, "along c": 1.8}, "hole_density_of_states_mass_mₑ": 2.4, "effective_density_of_valence_states_at_300_K_per_cm3": 9.6e+19, "valence_top_at": "near k = (0.12, 0, 0)", "distance_to_the_next_valence_band_of_its_spin_eV": 0.0}, "ground_state": {"method": "r²SCAN", "program": "dft", "energy_above_hull_meV_per_atom": 0, "magnetic_order": "antiferromagnetic"}, "notes_on_the_results": {"notes": ["Spin–orbit coupling, which is left out, takes much of r²SCAN's gap, so the real masses may be far from these, and even several times lighter.", "The valence band comes within 0.02 eV of its top at Γ too.", "The gap of these bands, 0.50 eV, is well under HSE06's, 0.89, so a light band's mass is probably too light.", "The remaining notes are on the crystal's structure and ground state.", "In r²SCAN, a gap as narrow as this crystal's is often half the real one, or less."]}, "run_times": {"this_property": ["r²SCAN single point with band energies, 2 runs (8 atoms, 256 k-points, spin-polarised): 62 s (bands at 1 k-point) and 65 s (bands at 40 k-points) on 4 vCPUs (Intel Xeon).", "r²SCAN single point with band energies, 5 runs (8 atoms, 256 k-points, spin-polarised): from 42 s to 73 s (both of those: bands at 320 k-points) on 16 vCPUs (Intel Xeon), summing to 4.5 min.", "BoltzTraP2, band interpolation and Boltzmann transport (8 atoms, 8 bands, 643 irreducible k-points): 18 s on 4 vCPUs (Intel Xeon).", "Together these used 81 vCPU-minutes."]}}